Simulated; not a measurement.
{"formula": "BiCm3Sn4O14", "space_group": "R-3m", "property": "effective masses", "method": {"name": "r²SCAN without spin–orbit coupling or phonons, as the bare bands' conductivity masses, averaged over each edge's carriers at 300 K", "program": "The DFT code and BoltzTraP2 26.3.1", "known_error": "We have no test on magnets or on f bands, whose masses depend strongly on the functional."}, "notes": ["A carrier's mass is the harmonic mean over directions.", "The distance to the next band is the least at one k-point, among the states within 0.1 eV of the edge.", "The masses are averaged over magnetic domains.", "A density-of-states mass is that of one band with both spins which would hold as many carriers.", "The moments are held in their order, which a real crystal may have lost at 300 K. Another order, even of nearly the same energy, can halve or double a heavy mass.", "In reality an actinide's 5f bands are much changed by spin–orbit coupling and by correlation, which are left out, so the figures for any edge that is made of them are only a rough guide.", "Coordinates of k are in the reciprocal axes of the conventional cell.", "The remaining notes are on the crystal's structure and ground state.", "Nearly all the compounds of Cm from which the hull is built are copies of like elements' compounds, so a missing competing phase is likelier than usual.", "With spin–orbit coupling a gap in r²SCAN is usually too narrow, so it needn't be nearer the real one than the gap without.", "r²SCAN can choose the wrong magnetic order, or give one to a crystal that really has none."], "caution": "Some of these results are doubtful; see the notes after them.", "structure": {"cell": {"a": 7.501, "c": 18.291}, "sites": [["Bi", "3a", 0, 0, 0], ["Cm", "9d", 0.5, 0, 0.5], ["Sn", "3b", 0, 0, 0.5], ["Sn", "9e", 0.5, 0, 0], ["O", "6c", 0, 0, 0.1255], ["O", "18h", 0.1374, 0.8626, 0.6948], ["O", "18h", 0.1386, 0.8614, 0.4444]], "relaxed_in": "r²SCAN", "starting_structure": "a guess, made by putting other elements into another crystal's structure, with its cell estimated from like compounds, by learned potentials and a fit to DFT's volumes"}, "values": {"electron_mass_mₑ": 0.47, "electron_masses_by_direction_mₑ": {"in the ab plane": 0.54, "along c": 0.38}, "electron_density_of_states_mass_mₑ": 0.31, "effective_density_of_conduction_states_at_300_K_per_cm3": 4.4e+18, "conduction_bottom_at": "Γ", "distance_to_the_next_conduction_band_of_its_spin_eV": 1.04, "distance_to_the_conduction_bottom_of_the_other_spin_eV": 0.05, "hole_mass_mₑ": 2.6, "hole_masses_by_direction_mₑ": {"in the ab plane": 2.5, "along c": 2.8}, "hole_density_of_states_mass_mₑ": 2.9, "effective_density_of_valence_states_at_300_K_per_cm3": 1.2e+20, "valence_top_at": "near k = (0.28, 0, 1.25)", "distance_to_the_next_valence_band_of_its_spin_eV": 0.0, "distance_to_the_valence_top_of_the_other_spin_eV": 0.14}, "ground_state": {"method": "r²SCAN", "program": "dft", "energy_above_hull_meV_per_atom": 3, "magnetic_order": "ferrimagnetic", "kind_of_order_is_decided_in_this_method": false}, "notes_on_the_results": {"notes": ["HSE06 puts the valence top at zone-boundary point k = (0, 0.5, 1), so the holes' masses may differ from these.", "The remaining notes are on the crystal's structure and ground state.", "The magnetic order is undecided, since the lowest states are too close to rank with confidence.", "The gap depends on the order: in r²SCAN and on the same k-points, another state, with opposed spins and no net moment, has a gap that is 0.16 eV wider.", "Without spin–orbit coupling, a wide gap in r²SCAN of an oxide of Bi is typically within about 10% of the measured edge of absorption."]}, "run_times": {"this_property": ["r²SCAN single point with band energies, 7 runs (22 atoms, 128 k-points, spin-polarised): from 50 s (bands at 1 k-point) to 4.3 min (bands at 285 k-points) on 16 vCPUs, summing to 17 min.", "BoltzTraP2, band interpolation and Boltzmann transport (22 atoms, 8 bands, 626 irreducible k-points): 27 s on 4 vCPUs (Intel Xeon).", "Together these used 4.6 vCPU-hours."]}}